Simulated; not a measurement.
{"series": "Thermal ALD from RuCp2 and H2O", "what_changes": "the film or its face", "about": "These values are gathered from the members' own records, and the series may have further members that aren't given here. A pair of members is compared in the methods that have both. The methods disagree on it if two put it in opposite orders, each by more than any stated margin, and it's otherwise too close to tell if one is within that margin. Signs are counted likewise. A percentage is null where the mean size is within the margin. Agreement between methods doesn't show that they're right.", "quantities": [{"quantity": "the lowest temperature at which the film grows, limited or not, in K", "methods_and_checks": ["Our own mean-field simulations of thermal ALD on one face of the film, every 25 °C from 50 to 650 °C, with rate constants from plane-wave DFT: rev-vdW-DF2's structures and vibrations, and each functional's single points. Doses are 10 Pa of the precursor for 2 s and 100 Pa of each co-reactant for 10 s. optB88-vdW is close kin to rev-vdW-DF2, and RPBE has no dispersion, which can give a molecule a false barrier to landing. The model has only the film's own surface and buries free carbon only where a quantity says so, so it can miss the decomposition that ends a real window. It assumes that by-products never return, so that an uphill cycle can run, that a dose of Si or B limits itself, and that just one layer of a compound film can react in a cycle, and mixes freely. It also assumes that H and a co-reactant's own species don't crowd the precursor's, though in DFT's layers they do. Many windows rest on that, so a note gives rev-vdW-DF2's value with shared crowding where it differs. Each cycle has its own list of steps, whose choice can change a carbon-bearing precursor's growth hundreds of times, and decide whether there is any. A full layer can jam, since a step's products need their whole size in it, which can give a false lack of growth. Growth can be very sensitive to those sizes: making one residue 7% smaller cut one cycle's a hundredfold, and giving fragments that differ only in H their own sizes, in place of one, moved some onsets by over 200 K, in several functionals alike. Growth counts as the film's where it's near its composition, the precursor doesn't go on depositing with its residues, and no one foreign solid stays favoured, with over one atom a nm² of its foreign elements on the face, through all the doses (in unlimited growth, the precursor's) of the last cycle, or of most of the last ones where they swing. One usually is after some dose, so a real film may be impure. Growth doesn't count as self-limited where a longer dose of the precursor, or of a co-reactant with Al or Zn, was found to raise the deposit steeply, to several layers. All four functionals put every checked deposition from a halide, a carbonyl or RuO4 too far uphill, by about half of its enthalpy's mean size, so a lack of growth, or etching, may be false even where they agree. This model missed our pass mark against published processes (70% of each outcome right, and temperatures within 50 K, better than guessing their median and 75% in order). So did an earlier version, whose cases guided its changes. It ran at its own doses, on flat faces, and is fitted to no case, but wasn't built blind to any. Growth counted, self-limited or not, at any temperature that the paper tried, unless one foreign solid stayed favoured. The figures are rev-vdW-DF2's. Its new cases are too few for a pass. Of 6 processes that grew the metal, it grew it in 3, but all of those are just old cases with one more dose. In 6 that grew an oxide or a nitride, it grew no metal, but nothing else either. For 7 precursors, its temperatures of decomposition were a mean 219 K from the published ones (42% of the absolute temperature; +162 K with its sign), or 120 K (23%; +40 K) if their carbon can become graphite, against 85 K for guessing their median. Many of the published ones are only upper bounds, and one is disputed. On the old cases, which are no test of the changes, it grew the metal in 19 of the 24 that did (RPBE in 4, and rev-vdW-DF2 in 2 if every adsorbate crowds every other), and wrongly in 3 of the 11 that didn't. It was off by 78 K (16%; +58 K) in 18 lowest reported temperatures of growth, against 47 K for guessing, and by 267 K (50%; +255 K) in 8 of decomposition, or 126 K (24%; +37 K) with graphite, against 86 K. Temperatures outside 50 to 650 °C count as those ends, and without graphite 9 of the 15 precursors didn't decompose below 650 °C. Most of the processes that grew the metal burn the ligands of Ru, Rh or Ir, and none confirms the model's growth from a chloride, or of a silicide or an aluminide. The model also missed our pass mark on published processes for Co, Cu, Ni, Pt, W and four nitrides, with no silicide or aluminide among them. They were listed beforehand, but the model was then changed after runs on closely related cycles, and a few weren't calculated. In rev-vdW-DF2 it grew the metal in 13 of 15 that did (7 if every adsorbate crowds every other, and 4 in RPBE), though two of those were only a Cu precursor's own decomposition. The count stayed at 13 until more of nitrogen's steps were added, which made it 14, but that came after these results had been seen, so the gain is no test. It grew the metal in just 2 of 12 more that had been set aside as poorer tests. It grew a conducting nitride in 2 of 10 that did, and only from 450 °C. Of 28 that gave an oxide, another nitride or nothing, it wrongly grew the conductor in 11 (4 with that crowding), and nothing in 14. With O₂ or O₃ as the only co-reactant, all 12 processes of Co, Cu, Ni and W really gave oxides, but it gave the metal in 7. It was off by a mean 122 K (23% of the absolute temperature; +89 K with its sign) in 11 lowest reported temperatures of growth, most of all on the nitrides, against 79 K for guessing their median. In 11 temperatures of decomposition, many only bounds and none on Cu or Ni, it was off by 264 K (51%; +264 K), or 135 K (26%; +84 K) with graphite, against 66 K. Those figures count as 650 °C the 2 that didn't grow below that, and the 7 that didn't decompose (1 with graphite)."], "members": [{"member": "Ru(0001)", "note": "None up to 923 K in RPBE. With shared crowding, none. The cycles already deposit from 598 K in optB88-vdW (solid C), and only the favouring of that solid keeps this from counting. How much of it would form wasn't calculated. At 350 °C, in most or all of the last cycles, rev-vdW-DF2 favours solid C after RuCp2, by 0.84 eV an atom. The model keeps such atoms on top, for another dose to remove, so a real film may be less pure, or that solid. The precursor's carbon has no sink in the model's main runs, so any that stays shuts the face, and limits the growth by assumption. A lack of deposition by the precursor alone, or a window's upper end, is therefore no sign that it's stable. In the other limit, if its carbon can also become graphite with no barrier, which may be too easy, the precursor alone first goes on depositing at 375 °C in rev-vdW-DF2. Only bare C atoms and chains become graphite, so any other fragments can jam the face, and delay that by over 100 K. At 325 °C in rev-vdW-DF2, where no growth is given, Ru starts to deposit within 200 more cycles, though perhaps not as the pure film. A functional was run so long at one temperature at most, so growth may start late at others too. At 350 °C in rev-vdW-DF2; 350 °C in optB88-vdW the cycles don't settle, but swing, and their mean is given. Such swings need the model's uniform layer, and may not be real.", "r²SCAN+rVV10": 648.0}, {"member": "Ru(10-11)", "note": "None up to 923 K in RPBE. With shared crowding, none. At 350 °C rev-vdW-DF2 favours solid C after RuCp2, by 0.73 eV an atom; and RuO2 after H2O, by 0.13 eV an atom. The model keeps such atoms on top, for another dose to remove, so a real film may be less pure, or that solid. The precursor's carbon has no sink in the model's main runs, so any that stays shuts the face, and limits the growth by assumption. A lack of deposition by the precursor alone, or a window's upper end, is therefore no sign that it's stable. In the other limit, if its carbon can also become graphite with no barrier, which may be too easy, the precursor alone first goes on depositing at 325 °C in rev-vdW-DF2. Only bare C atoms and chains become graphite, so any other fragments can jam the face, and delay that by over 100 K.", "rev-vdW-DF2": 573.0, "r²SCAN+rVV10": 598.0, "optB88-vdW": 573.0}, {"member": "Ru(10-15)", "note": "With shared crowding, 823 K. At 325 °C rev-vdW-DF2 favours solid C after RuCp2, by 0.12 eV an atom; and RuO2 after H2O, by 0.15 eV an atom. The model keeps such atoms on top, for another dose to remove, so a real film may be less pure, or that solid. In the model all sites are alike, and each fragment and top has the best place that was found, so on this face every site can act as the step's edge, and the terraces have no paths of their own. As the precursor lands, a ligand already lets go of much of its hold on the metal, so its binding includes that, and its first barriers aren't those of the whole molecule. Whether a search finds such a form is partly chance, and can make similar precursors' binding differ by over 2 eV. The precursor's carbon has no sink in the model's main runs, so any that stays shuts the face, and limits the growth by assumption. A lack of deposition by the precursor alone, or a window's upper end, is therefore no sign that it's stable. In the other limit, if its carbon can also become graphite with no barrier, which may be too easy, the precursor alone first goes on depositing at 300 °C in rev-vdW-DF2. Only bare C atoms and chains become graphite, so any other fragments can jam the face, and delay that by over 100 K.", "rev-vdW-DF2": 498.0, "r²SCAN+rVV10": 523.0, "optB88-vdW": 473.0, "RPBE": 598.0}]}, {"quantity": "the lowest temperature at which one dose of the precursor by itself leaves a C atom a nm² in broken ligands, in K", "methods_and_checks": ["Our own mean-field simulations of thermal ALD on one face of the film, every 25 °C from 50 to 650 °C, with rate constants from plane-wave DFT: rev-vdW-DF2's structures and vibrations, and each functional's single points. Doses are 10 Pa of the precursor for 2 s and 100 Pa of each co-reactant for 10 s. optB88-vdW is close kin to rev-vdW-DF2, and RPBE has no dispersion, which can give a molecule a false barrier to landing. The model has only the film's own surface and buries free carbon only where a quantity says so, so it can miss the decomposition that ends a real window. It assumes that by-products never return, so that an uphill cycle can run, that a dose of Si or B limits itself, and that just one layer of a compound film can react in a cycle, and mixes freely. It also assumes that H and a co-reactant's own species don't crowd the precursor's, though in DFT's layers they do. Many windows rest on that, so a note gives rev-vdW-DF2's value with shared crowding where it differs. Each cycle has its own list of steps, whose choice can change a carbon-bearing precursor's growth hundreds of times, and decide whether there is any. A full layer can jam, since a step's products need their whole size in it, which can give a false lack of growth. Growth can be very sensitive to those sizes: making one residue 7% smaller cut one cycle's a hundredfold, and giving fragments that differ only in H their own sizes, in place of one, moved some onsets by over 200 K, in several functionals alike. Growth counts as the film's where it's near its composition, the precursor doesn't go on depositing with its residues, and no one foreign solid stays favoured, with over one atom a nm² of its foreign elements on the face, through all the doses (in unlimited growth, the precursor's) of the last cycle, or of most of the last ones where they swing. One usually is after some dose, so a real film may be impure. Growth doesn't count as self-limited where a longer dose of the precursor, or of a co-reactant with Al or Zn, was found to raise the deposit steeply, to several layers. All four functionals put every checked deposition from a halide, a carbonyl or RuO4 too far uphill, by about half of its enthalpy's mean size, so a lack of growth, or etching, may be false even where they agree. This model missed our pass mark against published processes (70% of each outcome right, and temperatures within 50 K, better than guessing their median and 75% in order). So did an earlier version, whose cases guided its changes. It ran at its own doses, on flat faces, and is fitted to no case, but wasn't built blind to any. Growth counted, self-limited or not, at any temperature that the paper tried, unless one foreign solid stayed favoured. The figures are rev-vdW-DF2's. Its new cases are too few for a pass. Of 6 processes that grew the metal, it grew it in 3, but all of those are just old cases with one more dose. In 6 that grew an oxide or a nitride, it grew no metal, but nothing else either. For 7 precursors, its temperatures of decomposition were a mean 219 K from the published ones (42% of the absolute temperature; +162 K with its sign), or 120 K (23%; +40 K) if their carbon can become graphite, against 85 K for guessing their median. Many of the published ones are only upper bounds, and one is disputed. On the old cases, which are no test of the changes, it grew the metal in 19 of the 24 that did (RPBE in 4, and rev-vdW-DF2 in 2 if every adsorbate crowds every other), and wrongly in 3 of the 11 that didn't. It was off by 78 K (16%; +58 K) in 18 lowest reported temperatures of growth, against 47 K for guessing, and by 267 K (50%; +255 K) in 8 of decomposition, or 126 K (24%; +37 K) with graphite, against 86 K. Temperatures outside 50 to 650 °C count as those ends, and without graphite 9 of the 15 precursors didn't decompose below 650 °C. Most of the processes that grew the metal burn the ligands of Ru, Rh or Ir, and none confirms the model's growth from a chloride, or of a silicide or an aluminide. The model also missed our pass mark on published processes for Co, Cu, Ni, Pt, W and four nitrides, with no silicide or aluminide among them. They were listed beforehand, but the model was then changed after runs on closely related cycles, and a few weren't calculated. In rev-vdW-DF2 it grew the metal in 13 of 15 that did (7 if every adsorbate crowds every other, and 4 in RPBE), though two of those were only a Cu precursor's own decomposition. The count stayed at 13 until more of nitrogen's steps were added, which made it 14, but that came after these results had been seen, so the gain is no test. It grew the metal in just 2 of 12 more that had been set aside as poorer tests. It grew a conducting nitride in 2 of 10 that did, and only from 450 °C. Of 28 that gave an oxide, another nitride or nothing, it wrongly grew the conductor in 11 (4 with that crowding), and nothing in 14. With O₂ or O₃ as the only co-reactant, all 12 processes of Co, Cu, Ni and W really gave oxides, but it gave the metal in 7. It was off by a mean 122 K (23% of the absolute temperature; +89 K with its sign) in 11 lowest reported temperatures of growth, most of all on the nitrides, against 79 K for guessing their median. In 11 temperatures of decomposition, many only bounds and none on Cu or Ni, it was off by 264 K (51%; +264 K), or 135 K (26%; +84 K) with graphite, against 66 K. Those figures count as 650 °C the 2 that didn't grow below that, and the 7 that didn't decompose (1 with graphite)."], "members": [{"member": "Ru(0001)", "note": "None up to 923 K in RPBE. Perhaps lower in rev-vdW-DF2, r²SCAN+rVV10 and optB88-vdW. The precursor's carbon has no sink in the model's main runs, so any that stays shuts the face, and limits the growth by assumption. A lack of deposition by the precursor alone, or a window's upper end, is therefore no sign that it's stable. In the other limit, if its carbon can also become graphite with no barrier, which may be too easy, the precursor alone first goes on depositing at 375 °C in rev-vdW-DF2. Only bare C atoms and chains become graphite, so any other fragments can jam the face, and delay that by over 100 K.", "rev-vdW-DF2": 323.0, "r²SCAN+rVV10": 323.0, "optB88-vdW": 323.0}, {"member": "Ru(10-11)", "note": "None up to 923 K in RPBE. Perhaps lower in rev-vdW-DF2, r²SCAN+rVV10 and optB88-vdW. The precursor's carbon has no sink in the model's main runs, so any that stays shuts the face, and limits the growth by assumption. A lack of deposition by the precursor alone, or a window's upper end, is therefore no sign that it's stable. In the other limit, if its carbon can also become graphite with no barrier, which may be too easy, the precursor alone first goes on depositing at 325 °C in rev-vdW-DF2. Only bare C atoms and chains become graphite, so any other fragments can jam the face, and delay that by over 100 K.", "rev-vdW-DF2": 323.0, "r²SCAN+rVV10": 323.0, "optB88-vdW": 323.0}, {"member": "Ru(10-15)", "note": "Perhaps lower in rev-vdW-DF2, r²SCAN+rVV10, optB88-vdW and RPBE. In the model all sites are alike, and each fragment and top has the best place that was found, so on this face every site can act as the step's edge, and the terraces have no paths of their own. As the precursor lands, a ligand already lets go of much of its hold on the metal, so its binding includes that, and its first barriers aren't those of the whole molecule. Whether a search finds such a form is partly chance, and can make similar precursors' binding differ by over 2 eV. The precursor's carbon has no sink in the model's main runs, so any that stays shuts the face, and limits the growth by assumption. A lack of deposition by the precursor alone, or a window's upper end, is therefore no sign that it's stable. In the other limit, if its carbon can also become graphite with no barrier, which may be too easy, the precursor alone first goes on depositing at 300 °C in rev-vdW-DF2. Only bare C atoms and chains become graphite, so any other fragments can jam the face, and delay that by over 100 K.", "rev-vdW-DF2": 323.0, "r²SCAN+rVV10": 323.0, "optB88-vdW": 323.0, "RPBE": 323.0}], "agreement": {"all methods but RPBE": {"on_each_member's_sign": {"agree": 3, "disagree": 0}, "on_each_pair's_order": {"agree": 0, "disagree": 0, "too_close_to_tell": 3}}, "all methods": {"on_each_member's_sign": {"agree": 3, "disagree": 0}, "on_each_pair's_order": {"agree": 0, "disagree": 0, "too_close_to_tell": 3}}, "r²SCAN+rVV10 against rev-vdW-DF2": {"on_each_member's_sign": {"agree": 3, "disagree": 0}, "on_each_pair's_order": {"agree": 0, "disagree": 0, "too_close_to_tell": 3}, "mean_difference": 0.0, "mean_absolute_difference_as_percent_of_the_mean_size": 0.0, "mean_absolute_difference_in_changes_between_members_as_percent_of_their_mean_size": null}, "optB88-vdW against rev-vdW-DF2": {"on_each_member's_sign": {"agree": 3, "disagree": 0}, "on_each_pair's_order": {"agree": 0, "disagree": 0, "too_close_to_tell": 3}, "mean_difference": 0.0, "mean_absolute_difference_as_percent_of_the_mean_size": 0.0, "mean_absolute_difference_in_changes_between_members_as_percent_of_their_mean_size": null}}}, {"quantity": "the lowest temperature at which the precursor by itself goes on depositing if its carbon can also become graphite with no barrier, in K", "methods_and_checks": ["Our own mean-field simulations of thermal ALD on one face of the film, every 25 °C from 50 to 650 °C, with rate constants from plane-wave DFT: rev-vdW-DF2's structures and vibrations, and each functional's single points. Doses are 10 Pa of the precursor for 2 s and 100 Pa of each co-reactant for 10 s. optB88-vdW is close kin to rev-vdW-DF2, and RPBE has no dispersion, which can give a molecule a false barrier to landing. The model has only the film's own surface and buries free carbon only where a quantity says so, so it can miss the decomposition that ends a real window. It assumes that by-products never return, so that an uphill cycle can run, that a dose of Si or B limits itself, and that just one layer of a compound film can react in a cycle, and mixes freely. It also assumes that H and a co-reactant's own species don't crowd the precursor's, though in DFT's layers they do. Many windows rest on that, so a note gives rev-vdW-DF2's value with shared crowding where it differs. Each cycle has its own list of steps, whose choice can change a carbon-bearing precursor's growth hundreds of times, and decide whether there is any. A full layer can jam, since a step's products need their whole size in it, which can give a false lack of growth. Growth can be very sensitive to those sizes: making one residue 7% smaller cut one cycle's a hundredfold, and giving fragments that differ only in H their own sizes, in place of one, moved some onsets by over 200 K, in several functionals alike. Growth counts as the film's where it's near its composition, the precursor doesn't go on depositing with its residues, and no one foreign solid stays favoured, with over one atom a nm² of its foreign elements on the face, through all the doses (in unlimited growth, the precursor's) of the last cycle, or of most of the last ones where they swing. One usually is after some dose, so a real film may be impure. Growth doesn't count as self-limited where a longer dose of the precursor, or of a co-reactant with Al or Zn, was found to raise the deposit steeply, to several layers. All four functionals put every checked deposition from a halide, a carbonyl or RuO4 too far uphill, by about half of its enthalpy's mean size, so a lack of growth, or etching, may be false even where they agree. This model missed our pass mark against published processes (70% of each outcome right, and temperatures within 50 K, better than guessing their median and 75% in order). So did an earlier version, whose cases guided its changes. It ran at its own doses, on flat faces, and is fitted to no case, but wasn't built blind to any. Growth counted, self-limited or not, at any temperature that the paper tried, unless one foreign solid stayed favoured. The figures are rev-vdW-DF2's. Its new cases are too few for a pass. Of 6 processes that grew the metal, it grew it in 3, but all of those are just old cases with one more dose. In 6 that grew an oxide or a nitride, it grew no metal, but nothing else either. For 7 precursors, its temperatures of decomposition were a mean 219 K from the published ones (42% of the absolute temperature; +162 K with its sign), or 120 K (23%; +40 K) if their carbon can become graphite, against 85 K for guessing their median. Many of the published ones are only upper bounds, and one is disputed. On the old cases, which are no test of the changes, it grew the metal in 19 of the 24 that did (RPBE in 4, and rev-vdW-DF2 in 2 if every adsorbate crowds every other), and wrongly in 3 of the 11 that didn't. It was off by 78 K (16%; +58 K) in 18 lowest reported temperatures of growth, against 47 K for guessing, and by 267 K (50%; +255 K) in 8 of decomposition, or 126 K (24%; +37 K) with graphite, against 86 K. Temperatures outside 50 to 650 °C count as those ends, and without graphite 9 of the 15 precursors didn't decompose below 650 °C. Most of the processes that grew the metal burn the ligands of Ru, Rh or Ir, and none confirms the model's growth from a chloride, or of a silicide or an aluminide. The model also missed our pass mark on published processes for Co, Cu, Ni, Pt, W and four nitrides, with no silicide or aluminide among them. They were listed beforehand, but the model was then changed after runs on closely related cycles, and a few weren't calculated. In rev-vdW-DF2 it grew the metal in 13 of 15 that did (7 if every adsorbate crowds every other, and 4 in RPBE), though two of those were only a Cu precursor's own decomposition. The count stayed at 13 until more of nitrogen's steps were added, which made it 14, but that came after these results had been seen, so the gain is no test. It grew the metal in just 2 of 12 more that had been set aside as poorer tests. It grew a conducting nitride in 2 of 10 that did, and only from 450 °C. Of 28 that gave an oxide, another nitride or nothing, it wrongly grew the conductor in 11 (4 with that crowding), and nothing in 14. With O₂ or O₃ as the only co-reactant, all 12 processes of Co, Cu, Ni and W really gave oxides, but it gave the metal in 7. It was off by a mean 122 K (23% of the absolute temperature; +89 K with its sign) in 11 lowest reported temperatures of growth, most of all on the nitrides, against 79 K for guessing their median. In 11 temperatures of decomposition, many only bounds and none on Cu or Ni, it was off by 264 K (51%; +264 K), or 135 K (26%; +84 K) with graphite, against 66 K. Those figures count as 650 °C the 2 that didn't grow below that, and the 7 that didn't decompose (1 with graphite)."], "members": [{"member": "Ru(0001)", "note": "No temperature can be given in RPBE. The precursor's carbon has no sink in the model's main runs, so any that stays shuts the face, and limits the growth by assumption. A lack of deposition by the precursor alone, or a window's upper end, is therefore no sign that it's stable. In the other limit, if its carbon can also become graphite with no barrier, which may be too easy, the precursor alone first goes on depositing at 375 °C in rev-vdW-DF2. Only bare C atoms and chains become graphite, so any other fragments can jam the face, and delay that by over 100 K.", "rev-vdW-DF2": 648.0, "r²SCAN+rVV10": 673.0}, {"member": "Ru(10-11)", "note": "No temperature can be given in RPBE. The precursor's carbon has no sink in the model's main runs, so any that stays shuts the face, and limits the growth by assumption. A lack of deposition by the precursor alone, or a window's upper end, is therefore no sign that it's stable. In the other limit, if its carbon can also become graphite with no barrier, which may be too easy, the precursor alone first goes on depositing at 325 °C in rev-vdW-DF2. Only bare C atoms and chains become graphite, so any other fragments can jam the face, and delay that by over 100 K.", "rev-vdW-DF2": 598.0, "optB88-vdW": 598.0}, {"member": "Ru(10-15)", "note": "In the model all sites are alike, and each fragment and top has the best place that was found, so on this face every site can act as the step's edge, and the terraces have no paths of their own. As the precursor lands, a ligand already lets go of much of its hold on the metal, so its binding includes that, and its first barriers aren't those of the whole molecule. Whether a search finds such a form is partly chance, and can make similar precursors' binding differ by over 2 eV. The precursor's carbon has no sink in the model's main runs, so any that stays shuts the face, and limits the growth by assumption. A lack of deposition by the precursor alone, or a window's upper end, is therefore no sign that it's stable. In the other limit, if its carbon can also become graphite with no barrier, which may be too easy, the precursor alone first goes on depositing at 300 °C in rev-vdW-DF2. Only bare C atoms and chains become graphite, so any other fragments can jam the face, and delay that by over 100 K.", "rev-vdW-DF2": 573.0, "optB88-vdW": 573.0, "RPBE": 573.0}]}, {"quantity": "the width of the film's window of self-limited growth up to 400 °C, in K (25 for each temperature in it)", "methods_and_checks": ["Our own mean-field simulations of thermal ALD on one face of the film, every 25 °C from 50 to 650 °C, with rate constants from plane-wave DFT: rev-vdW-DF2's structures and vibrations, and each functional's single points. Doses are 10 Pa of the precursor for 2 s and 100 Pa of each co-reactant for 10 s. optB88-vdW is close kin to rev-vdW-DF2, and RPBE has no dispersion, which can give a molecule a false barrier to landing. The model has only the film's own surface and buries free carbon only where a quantity says so, so it can miss the decomposition that ends a real window. It assumes that by-products never return, so that an uphill cycle can run, that a dose of Si or B limits itself, and that just one layer of a compound film can react in a cycle, and mixes freely. It also assumes that H and a co-reactant's own species don't crowd the precursor's, though in DFT's layers they do. Many windows rest on that, so a note gives rev-vdW-DF2's value with shared crowding where it differs. Each cycle has its own list of steps, whose choice can change a carbon-bearing precursor's growth hundreds of times, and decide whether there is any. A full layer can jam, since a step's products need their whole size in it, which can give a false lack of growth. Growth can be very sensitive to those sizes: making one residue 7% smaller cut one cycle's a hundredfold, and giving fragments that differ only in H their own sizes, in place of one, moved some onsets by over 200 K, in several functionals alike. Growth counts as the film's where it's near its composition, the precursor doesn't go on depositing with its residues, and no one foreign solid stays favoured, with over one atom a nm² of its foreign elements on the face, through all the doses (in unlimited growth, the precursor's) of the last cycle, or of most of the last ones where they swing. One usually is after some dose, so a real film may be impure. Growth doesn't count as self-limited where a longer dose of the precursor, or of a co-reactant with Al or Zn, was found to raise the deposit steeply, to several layers. All four functionals put every checked deposition from a halide, a carbonyl or RuO4 too far uphill, by about half of its enthalpy's mean size, so a lack of growth, or etching, may be false even where they agree. This model missed our pass mark against published processes (70% of each outcome right, and temperatures within 50 K, better than guessing their median and 75% in order). So did an earlier version, whose cases guided its changes. It ran at its own doses, on flat faces, and is fitted to no case, but wasn't built blind to any. Growth counted, self-limited or not, at any temperature that the paper tried, unless one foreign solid stayed favoured. The figures are rev-vdW-DF2's. Its new cases are too few for a pass. Of 6 processes that grew the metal, it grew it in 3, but all of those are just old cases with one more dose. In 6 that grew an oxide or a nitride, it grew no metal, but nothing else either. For 7 precursors, its temperatures of decomposition were a mean 219 K from the published ones (42% of the absolute temperature; +162 K with its sign), or 120 K (23%; +40 K) if their carbon can become graphite, against 85 K for guessing their median. Many of the published ones are only upper bounds, and one is disputed. On the old cases, which are no test of the changes, it grew the metal in 19 of the 24 that did (RPBE in 4, and rev-vdW-DF2 in 2 if every adsorbate crowds every other), and wrongly in 3 of the 11 that didn't. It was off by 78 K (16%; +58 K) in 18 lowest reported temperatures of growth, against 47 K for guessing, and by 267 K (50%; +255 K) in 8 of decomposition, or 126 K (24%; +37 K) with graphite, against 86 K. Temperatures outside 50 to 650 °C count as those ends, and without graphite 9 of the 15 precursors didn't decompose below 650 °C. Most of the processes that grew the metal burn the ligands of Ru, Rh or Ir, and none confirms the model's growth from a chloride, or of a silicide or an aluminide. The model also missed our pass mark on published processes for Co, Cu, Ni, Pt, W and four nitrides, with no silicide or aluminide among them. They were listed beforehand, but the model was then changed after runs on closely related cycles, and a few weren't calculated. In rev-vdW-DF2 it grew the metal in 13 of 15 that did (7 if every adsorbate crowds every other, and 4 in RPBE), though two of those were only a Cu precursor's own decomposition. The count stayed at 13 until more of nitrogen's steps were added, which made it 14, but that came after these results had been seen, so the gain is no test. It grew the metal in just 2 of 12 more that had been set aside as poorer tests. It grew a conducting nitride in 2 of 10 that did, and only from 450 °C. Of 28 that gave an oxide, another nitride or nothing, it wrongly grew the conductor in 11 (4 with that crowding), and nothing in 14. With O₂ or O₃ as the only co-reactant, all 12 processes of Co, Cu, Ni and W really gave oxides, but it gave the metal in 7. It was off by a mean 122 K (23% of the absolute temperature; +89 K with its sign) in 11 lowest reported temperatures of growth, most of all on the nitrides, against 79 K for guessing their median. In 11 temperatures of decomposition, many only bounds and none on Cu or Ni, it was off by 264 K (51%; +264 K), or 135 K (26%; +84 K) with graphite, against 66 K. Those figures count as 650 °C the 2 that didn't grow below that, and the 7 that didn't decompose (1 with graphite)."], "members": [{"member": "Ru(0001)", "note": "With shared crowding, 0 K. At 350 °C, in most or all of the last cycles, rev-vdW-DF2 favours solid C after RuCp2, by 0.84 eV an atom. The model keeps such atoms on top, for another dose to remove, so a real film may be less pure, or that solid. The precursor's carbon has no sink in the model's main runs, so any that stays shuts the face, and limits the growth by assumption. A lack of deposition by the precursor alone, or a window's upper end, is therefore no sign that it's stable. In the other limit, if its carbon can also become graphite with no barrier, which may be too easy, the precursor alone first goes on depositing at 375 °C in rev-vdW-DF2. Only bare C atoms and chains become graphite, so any other fragments can jam the face, and delay that by over 100 K. At 325 °C in rev-vdW-DF2, where no growth is given, Ru starts to deposit within 200 more cycles, though perhaps not as the pure film. A functional was run so long at one temperature at most, so growth may start late at others too. At 350 °C in rev-vdW-DF2; 350 °C in optB88-vdW the cycles don't settle, but swing, and their mean is given. Such swings need the model's uniform layer, and may not be real.", "RPBE": 0.0}, {"member": "Ru(10-11)", "note": "With shared crowding, 0 K. The precursor's own deposition leaves 25 K of rev-vdW-DF2's window if its carbon can also become graphite with no barrier. At 350 °C rev-vdW-DF2 favours solid C after RuCp2, by 0.73 eV an atom; and RuO2 after H2O, by 0.13 eV an atom. The model keeps such atoms on top, for another dose to remove, so a real film may be less pure, or that solid. The precursor's carbon has no sink in the model's main runs, so any that stays shuts the face, and limits the growth by assumption. A lack of deposition by the precursor alone, or a window's upper end, is therefore no sign that it's stable. In the other limit, if its carbon can also become graphite with no barrier, which may be too easy, the precursor alone first goes on depositing at 325 °C in rev-vdW-DF2. Only bare C atoms and chains become graphite, so any other fragments can jam the face, and delay that by over 100 K.", "rev-vdW-DF2": 125.0, "r²SCAN+rVV10": 100.0, "optB88-vdW": 125.0, "RPBE": 0.0}, {"member": "Ru(10-15)", "note": "With shared crowding, 0 K. The precursor's own deposition leaves 75 K of rev-vdW-DF2's window if its carbon can also become graphite with no barrier. At 325 °C rev-vdW-DF2 favours solid C after RuCp2, by 0.12 eV an atom; and RuO2 after H2O, by 0.15 eV an atom. The model keeps such atoms on top, for another dose to remove, so a real film may be less pure, or that solid. In the model all sites are alike, and each fragment and top has the best place that was found, so on this face every site can act as the step's edge, and the terraces have no paths of their own. As the precursor lands, a ligand already lets go of much of its hold on the metal, so its binding includes that, and its first barriers aren't those of the whole molecule. Whether a search finds such a form is partly chance, and can make similar precursors' binding differ by over 2 eV. The precursor's carbon has no sink in the model's main runs, so any that stays shuts the face, and limits the growth by assumption. A lack of deposition by the precursor alone, or a window's upper end, is therefore no sign that it's stable. In the other limit, if its carbon can also become graphite with no barrier, which may be too easy, the precursor alone first goes on depositing at 300 °C in rev-vdW-DF2. Only bare C atoms and chains become graphite, so any other fragments can jam the face, and delay that by over 100 K.", "rev-vdW-DF2": 200.0, "r²SCAN+rVV10": 175.0, "optB88-vdW": 225.0, "RPBE": 100.0}]}]}